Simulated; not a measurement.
{"title": "A metal's adatom takes a ligand from the terrace and desorbs (the metal and its face: Ni on Ni(111); the element that it takes: I; the atoms of that element that it already has: 1; its other ligands, which are O atoms: 0; the atoms of that element on the cell's terrace: 4)", "sort": "a metal's adatom takes a ligand from the terrace and desorbs", "series": [{"series": "A metal's adatom takes a ligand from the terrace and desorbs (the element that it takes: I; the atoms of that element that it already has: 1; its other ligands, which are O atoms: 0; the atoms of that element on the cell's terrace: 4)", "what_changes": "the metal and its face", "here": "Ni on Ni(111)"}, {"series": "A metal's adatom takes a ligand from the terrace and desorbs (the metal and its face: Ni on Ni(111); the atoms of that element that it already has: 1; its other ligands, which are O atoms: 0; the atoms of that element on the cell's terrace: 4)", "what_changes": "the element that it takes", "here": "I"}, {"series": "A metal's adatom takes a ligand from the terrace and desorbs (the metal and its face: Ni on Ni(111); the element that it takes: I; the atoms of that element that it already has: 1; its other ligands, which are O atoms: 0)", "what_changes": "the atoms of that element on the cell's terrace", "here": 4}], "method": "The structures were to be converged with r²SCAN+rVV10 on a slab, in the DFT code, after any search for them with a learned potential.", "no_result": "The step wasn't searched, since each of the site's lowest forms in a learned potential lost or gained a ligand, or rearranged otherwise, as DFT relaxed it.", "run_times": ["search for an adatom's site with the learned potential PET-MAD and D3(BJ), 2 runs (70 atoms): 445 to 521 s each on 16 vCPUs (AMD EPYC).", "r²SCAN+rVV10 relaxation, with the learned potential PET-MAD choosing the steps (70 atoms): 1,841 s on 16 vCPUs (Intel Xeon).", "r²SCAN+rVV10 single point, with a search for lower electronic states (70 atoms): 577 s on 16 vCPUs (Intel Xeon).", "r²SCAN+rVV10 relaxations of a molecule in the DFT code, from several shapes and spins (3 atoms): 1,931 s on 8 vCPUs (Intel Xeon)."]}